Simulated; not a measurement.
{"series": "Adsorption of aromatic rings on hydroxylated monoclinic HfO₂(-111), with 2.3 terminal OH and 2.3 bridging OH per nm²", "what_changes": "the ring", "about": "These values are gathered from the members' own records, and the series may have further members that aren't given here. A pair of members is compared in the methods that have both. The methods disagree on it if two put it in opposite orders, each by more than any stated margin, and it's otherwise too close to tell if one is within that margin. Signs are counted likewise. A percentage is null where the mean size is within the margin. Agreement between methods doesn't show that they're right.", "quantities": [{"quantity": "adsorption energy, in eV", "methods_and_checks": ["Plane-wave PAW DFT, with one adsorbate in a periodic slab's cell. A learned potential proposed the poses, r²SCAN+rVV10 relaxed the best, and the other functionals took its lowest structure, which they relaxed again on metals and left as it was elsewhere, so another form may be lower in them. Each value is for the lowest structure found in which the adsorbate stays whole, counted from the clean slab and the free adsorbate, and is negative for binding. A member that reacted in every start, or in effect in its lowest structure, is missing. Reactions weren't searched for and no barrier was calculated, so a member with no remark on a lower product may be only metastable too. Members can also differ in their cell, as each one's coverage shows, and unlike surfaces in their slab's thickness and in how fully they're ended."], "members": [{"member": "C6H6", "note": "0.8 per nm²; C partly bonded to the surface's Hf at 3.07 Å; its class is unchecked against measurements", "r²SCAN+rVV10": -0.72, "rev-vdW-DF2": -0.53, "RPBE-D3": -0.64, "HSE06-D3": -0.82, "ωB97M-V": -0.77}, {"member": "pyridine", "note": "0.8 per nm²; N bonded to the surface's Hf at 2.41 Å; its class is unchecked against measurements", "r²SCAN+rVV10": -1.47, "rev-vdW-DF2": -1.29, "RPBE-D3": -1.24, "HSE06-D3": -1.5, "ωB97M-V": -1.5}, {"member": "pyrrole", "note": "0.8 per nm²; C bonded to the surface's Hf at 2.74 Å, hydrogen-bonded; its class is unchecked against measurements", "r²SCAN+rVV10": -1.09, "rev-vdW-DF2": -0.9, "RPBE-D3": -0.92, "HSE06-D3": -1.1, "ωB97M-V": -1.06}, {"member": "thiophene", "note": "0.8 per nm²; S bonded to the surface's Hf at 2.92 Å; its class is unchecked against measurements", "r²SCAN+rVV10": -0.87, "rev-vdW-DF2": -0.7, "RPBE-D3": -0.73, "HSE06-D3": -0.99, "ωB97M-V": -0.91}, {"member": "imidazole", "note": "0.8 per nm²; N bonded to the surface's Hf at 2.33 Å; its class is unchecked against measurements", "r²SCAN+rVV10": -1.67, "rev-vdW-DF2": -1.46, "RPBE-D3": -1.36, "HSE06-D3": -1.64, "ωB97M-V": -1.71}, {"member": "triazole", "note": "0.8 per nm²; N bonded to the surface's Hf at 2.34 Å, hydrogen-bonded; its class is unchecked against measurements", "r²SCAN+rVV10": -1.66, "rev-vdW-DF2": -1.48, "RPBE-D3": -1.38, "HSE06-D3": -1.65, "ωB97M-V": -1.7}, {"member": "benzotriazole", "note": "0.8 per nm²; N bonded to the surface's Hf at 2.42 Å, hydrogen-bonded; its class is unchecked against measurements", "r²SCAN+rVV10": -1.73, "rev-vdW-DF2": -1.56, "RPBE-D3": -1.45, "HSE06-D3": -1.77, "ωB97M-V": -1.68}], "agreement": {"margin": 0.05, "all methods": {"on_each_member's_sign": {"agree": 7, "disagree": 0}, "on_each_pair's_order": {"agree": 18, "disagree": 0, "too_close_to_tell": 3}}, "rev-vdW-DF2 against r²SCAN+rVV10": {"on_each_member's_sign": {"agree": 7, "disagree": 0}, "on_each_pair's_order": {"agree": 20, "disagree": 0, "too_close_to_tell": 1}, "mean_difference": 0.184, "mean_absolute_difference_as_percent_of_the_mean_size": 14.0, "mean_absolute_difference_in_changes_between_members_as_percent_of_their_mean_size": 3.3}, "RPBE-D3 against r²SCAN+rVV10": {"on_each_member's_sign": {"agree": 7, "disagree": 0}, "on_each_pair's_order": {"agree": 20, "disagree": 0, "too_close_to_tell": 1}, "mean_difference": 0.213, "mean_absolute_difference_as_percent_of_the_mean_size": 16.2, "mean_absolute_difference_in_changes_between_members_as_percent_of_their_mean_size": 20.8}, "HSE06-D3 against r²SCAN+rVV10": {"on_each_member's_sign": {"agree": 7, "disagree": 0}, "on_each_pair's_order": {"agree": 20, "disagree": 0, "too_close_to_tell": 1}, "mean_difference": -0.0371, "mean_absolute_difference_as_percent_of_the_mean_size": 3.7, "mean_absolute_difference_in_changes_between_members_as_percent_of_their_mean_size": 13.5}, "ωB97M-V against r²SCAN+rVV10": {"on_each_member's_sign": {"agree": 7, "disagree": 0}, "on_each_pair's_order": {"agree": 18, "disagree": 0, "too_close_to_tell": 3}, "mean_difference": -0.0171, "mean_absolute_difference_as_percent_of_the_mean_size": 3.0, "mean_absolute_difference_in_changes_between_members_as_percent_of_their_mean_size": 8.7}}}]}